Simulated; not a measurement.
{"title": "Ordered monolayers of R–SH (R = undecyl) on bare Al(111)", "method": "Plane-wave PAW DFT in VASP 6.6.1, at 0 K with no vibrations. rev-vdW-DF2 relaxed the structures, and r²SCAN+rVV10, optB88-vdW and BEEF-vdW are single points on those. The three vdW-DFs use VASP's recommended PAW datasets at 500 eV, and r²SCAN+rVV10 harder ones at 600 eV. The single points have real-space projectors, a dipole correction and on a metal a finer mesh of k-points than the relaxations. Smearing is Gaussian, of 0.15 eV on a metal and otherwise 0.03, and energies are extrapolated to none. At each density, rigid molecules with extended chains were packed from random starts, the learned potential PET-MAD-S with D3 relaxed and varied the best of those, and DFT relaxed the lowest few. The free molecule is the lowest of up to four conformers, with its chain extended.", "known_errors": "This kind of calculation missed our marks against measured monolayers, each of which was compared at its measured density, or else at the one with the lowest energy per molecule. For 33 layers the change of work function was off by 0.5 to 0.6 eV (69 to 87%, by the functional), mostly too negative, which is about as poor as guessing one value. Only 8 of those were measured from a clean face, and there rev-vdW-DF2 was off by 0.4 eV (56%). The tilts of 22 were off by 23° (109%), mostly too large. The thicknesses of 13 were off by 18%, and the densities of 18 by 19%, both mostly too small. The energies are unchecked. A second, harder search of 55 random layers found a packing over 0.1 eV lower for 3 of them, by up to 0.3 eV (16%). It moved their changes of work function, which depend strongly on the packing, by about 0.14 eV (12%) on average, and by up to 1.6 eV. Finer k-points moved 16 layers' energies by at most 0.02 eV (0.3% on average). The layer is a perfect crystal with at most three molecules in its cell, on a flat face. So small a cell can space the heads unevenly, which overstates a layer's crowding. A real layer has disordered chains, domains and pinholes, and may rebuild the face, as thiolates do on Cu, Ag and Au by binding adatoms. The search started from the stated form of the head, with acidic protons free to move, so another form may be lower. No barrier to forming the layer, or to its falling apart, was calculated. The energies leave out the entropy that a gas loses on binding, and any solvent, so they don't by themselves say which density forms. ", "face": {"name": "bare Al(111)", "made": "The slab was cut from the bulk crystal, with 4 atomic layers. The lowest 2 are held at the bulk's places. It keeps the lattice constants of r²SCAN+rVV10, and was relaxed again in each layer's own cell.", "known_error": "This slab is thin: in single points with six more planes, three layers bound 0.05 to 0.14 eV (3 to 4%) more weakly, and their changes of work function were up to 0.1 eV (8%) more negative."}, "molecule": {"formula": "C₁₁H₂₄S", "smiles": "SCCCCCCCCCCC", "R": "undecyl"}, "equation": "R–SH → RS* + ½ H₂", "notation": "* marks what is on the face, and a negative energy is downhill from the clean face and the gas. A tilt is from the face's normal, and the thickness runs from the clean face's highest atom to each molecule's highest, both other than H, and is averaged over the cell's molecules. The change of work function is that of the vacuum level over the face, against that under the slab.", "layers": [{"molecules_per_nm²": 4.84, "area_per_molecule_Å²": 20.7, "molecules_in_the_cell": 1, "k_points": "10×10", "energy_of_the_equation_per_molecule_eV": {"rev-vdW-DF2": -1.99, "r²SCAN+rVV10": -1.91, "optB88-vdW": -2.42, "BEEF-vdW": -1.55}, "energy_per_area_in_rev-vdW-DF2_eV_per_nm²": -9.7, "change_of_work_function_eV": {"rev-vdW-DF2": -0.92, "r²SCAN+rVV10": -1.01, "optB88-vdW": -0.86, "BEEF-vdW": -0.86}, "work_function_of_the_clean_slab_eV": {"rev-vdW-DF2": 4.32, "r²SCAN+rVV10": 4.21, "optB88-vdW": 4.26, "BEEF-vdW": 4.32}, "tilt_of_each_tail_degrees": [34], "thickness_Å": 13.7, "gauche_bonds_within_the_cell's_tails": 0, "each_molecule's_bonds_to_the_face_Å": ["S–Al 2.45, S–Al 2.45"], "packings_relaxed_with_the_potential": 50, "DFT's_other_packings_above_it_eV_per_molecule": [0.0, 0.01]}, {"molecules_per_nm²": 4.15, "area_per_molecule_Å²": 24.1, "molecules_in_the_cell": 2, "k_points": "4×9", "energy_of_the_equation_per_molecule_eV": {"rev-vdW-DF2": -2.07, "r²SCAN+rVV10": -2.0, "optB88-vdW": -2.46, "BEEF-vdW": -1.72}, "energy_per_area_in_rev-vdW-DF2_eV_per_nm²": -8.6, "change_of_work_function_eV": {"rev-vdW-DF2": -0.82, "r²SCAN+rVV10": -0.91, "optB88-vdW": -0.77, "BEEF-vdW": -0.75}, "work_function_of_the_clean_slab_eV": {"rev-vdW-DF2": 4.23, "r²SCAN+rVV10": 4.15, "optB88-vdW": 4.21, "BEEF-vdW": 4.27}, "tilt_of_each_tail_degrees": [42, 42], "thickness_Å": 12.5, "gauche_bonds_within_the_cell's_tails": 0, "each_molecule's_bonds_to_the_face_Å": ["S–Al 2.43, S–Al 2.46", "S–Al 2.47, S–Al 2.48"], "packings_relaxed_with_the_potential": 80, "DFT's_other_packings_above_it_eV_per_molecule": [0.09, 0.15]}, {"molecules_per_nm²": 3.63, "area_per_molecule_Å²": 27.6, "molecules_in_the_cell": 1, "k_points": "8×8", "energy_of_the_equation_per_molecule_eV": {"rev-vdW-DF2": -2.12, "r²SCAN+rVV10": -2.07, "optB88-vdW": -2.49, "BEEF-vdW": -1.82}, "energy_per_area_in_rev-vdW-DF2_eV_per_nm²": -7.7, "change_of_work_function_eV": {"rev-vdW-DF2": -0.82, "r²SCAN+rVV10": -0.9, "optB88-vdW": -0.78, "BEEF-vdW": -0.75}, "work_function_of_the_clean_slab_eV": {"rev-vdW-DF2": 4.27, "r²SCAN+rVV10": 4.17, "optB88-vdW": 4.23, "BEEF-vdW": 4.28}, "tilt_of_each_tail_degrees": [49], "thickness_Å": 11.6, "gauche_bonds_within_the_cell's_tails": 0, "each_molecule's_bonds_to_the_face_Å": ["S–Al 2.44, S–Al 2.45"], "packings_relaxed_with_the_potential": 63, "DFT's_other_packings_above_it_eV_per_molecule": [0.03, 0.08]}], "between_the_densities": {"molecules_per_nm²_with_the_lowest_energy_per_molecule": {"rev-vdW-DF2": 3.63, "r²SCAN+rVV10": 3.63, "optB88-vdW": 3.63, "BEEF-vdW": 3.63}, "one_density_is_within_0.05_eV_of_the_lowest_in_every_method": true, "energy_of_each_added_molecule_eV": {"from 3.63 to 4.15 per nm²": {"rev-vdW-DF2": -1.7, "r²SCAN+rVV10": -1.5, "optB88-vdW": -2.3, "BEEF-vdW": -1.0}, "from 4.15 to 4.84 per nm²": {"rev-vdW-DF2": -1.6, "r²SCAN+rVV10": -1.4, "optB88-vdW": -2.2, "BEEF-vdW": -0.6}}, "note": "An added molecule's energy is a small difference between two layers, which magnifies their errors several times."}, "structure_of_one_layer": {"molecules_per_nm²": 4.84, "cell_Å": [[-4.23, -2.442, 0.0], [0.0, -4.885, 0.0], [0.0, 0.0, 42.0]], "atoms_Å": ["Al -2.82 -3.26 1.00 held", "Al -1.41 -4.07 3.30 held", "Al -0.02 -0.03 5.66", "Al -2.65 -3.41 8.34", "Al -1.41 -0.81 1.00 held", "Al 0.00 -1.63 3.30 held", "Al -2.81 -4.86 5.66", "Al -1.19 -0.92 8.35", "Al 0.00 -3.26 1.00 held", "Al -2.82 -1.63 3.30 held", "Al -1.46 -2.42 5.94", "Al 0.20 -3.38 7.90", "S -6.29 -4.53 10.32", "C -5.06 -5.47 11.31", "C -5.65 -5.92 12.64", "C -4.68 -6.82 13.41", "C -5.22 -7.28 14.76", "C -4.27 -8.22 15.51", "C -4.79 -8.67 16.87", "C -3.84 -9.61 17.61", "C -4.36 -10.05 18.98", "C -3.40 -10.97 19.73", "C -3.92 -11.39 21.11", "C -2.94 -12.28 21.87", "H -4.75 -6.35 10.71", "H -4.17 -4.83 11.44", "H -5.92 -5.04 13.26", "H -6.58 -6.48 12.46", "H -3.72 -6.29 13.56", "H -4.44 -7.71 12.79", "H -6.19 -7.79 14.62", "H -5.44 -6.40 15.40", "H -4.06 -9.10 14.88", "H -3.29 -7.71 15.64", "H -5.77 -9.16 16.74", "H -4.99 -7.78 17.50", "H -3.65 -10.50 16.98", "H -2.86 -9.11 17.73", "H -4.56 -9.15 19.59", "H -5.34 -10.55 18.86", "H -2.42 -10.46 19.84", "H -3.20 -11.87 19.12", "H -4.13 -10.48 21.70", "H -4.88 -11.91 20.99", "H -3.34 -12.58 22.85", "H -2.72 -13.20 21.30", "H -1.98 -11.76 22.04"]}, "run_times": ["rev-vdW-DF2 relaxation of a molecule in VASP, with the learned potential PET-MAD-S choosing the steps, 2 runs (36 atoms): 299 to 651 s each on 32 vCPUs (AMD EPYC).", "single points of a molecule in VASP, in rev-vdW-DF2, optB88-vdW, BEEF-vdW (36 atoms): 422 s on 32 vCPUs (AMD EPYC).", "single points of a molecule in VASP, in r²SCAN+rVV10 (36 atoms): 440 s on 32 vCPUs (AMD EPYC).", "rev-vdW-DF2 relaxation of a molecule in VASP, with the learned potential PET-MAD-S choosing the steps (2 atoms): 160 s on 8 vCPUs (AMD EPYC).", "single points of a molecule in VASP, in rev-vdW-DF2, optB88-vdW, BEEF-vdW (2 atoms): 206 s on 8 vCPUs (AMD EPYC).", "single points of a molecule in VASP, in r²SCAN+rVV10 (2 atoms): 183 s on 8 vCPUs (AMD EPYC).", "search over packings with the learned potential PET-MAD-S and D3, 2 runs (47 to 51 atoms): 160 to 209 s each on 16 vCPUs (AMD EPYC).", "rev-vdW-DF2 relaxation in VASP, with the learned potential PET-MAD-S choosing the steps, 10 runs (12 to 47 atoms): 463 to 1,198 s each on 16 vCPUs (AMD EPYC, Intel Xeon).", "single points in VASP, in rev-vdW-DF2, optB88-vdW, BEEF-vdW, 5 runs (12 to 47 atoms): 534 to 1,081 s each on 16 vCPUs (AMD EPYC).", "single points in VASP, in r²SCAN+rVV10, 6 runs (12 to 98 atoms): 706 to 1,560 s each on 32 vCPUs (AMD EPYC, Intel Xeon).", "single points in VASP, in rev-vdW-DF2, with spin (47 atoms): 587 s on 16 vCPUs (Intel Xeon).", "search over packings with the learned potential PET-MAD-S and D3 (98 atoms): 254 s on 32 vCPUs (Intel Xeon).", "rev-vdW-DF2 relaxation in VASP, with the learned potential PET-MAD-S choosing the steps, 6 runs (51 to 98 atoms): 431 to 3,011 s each on 32 vCPUs (AMD EPYC, Intel Xeon).", "single points in VASP, in rev-vdW-DF2, optB88-vdW, BEEF-vdW, 3 runs (51 to 98 atoms): 975 to 1,793 s each on 32 vCPUs (AMD EPYC, Intel Xeon).", "single points in VASP, in rev-vdW-DF2, with spin, 2 runs (51 to 98 atoms): 599 to 855 s each on 32 vCPUs (AMD EPYC)."]}